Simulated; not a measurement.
{"material": "F-43m CdTe(110) on I-42d CuInS₂(110)", "family": "junctions of semiconductors and insulators", "design": {"substrate": "CuInS2", "film": "CdTe", "fit": 1}, "method": "One abrupt interface between two stoichiometric slabs in vacuum, at 0 K, with the film strained to the substrate. Indices are on the axes of each space group's standard setting. Each crystal was relaxed beforehand in r²SCAN+rVV10 in VASP. The learned potential PET-MAD ranked its faces and endings, and with D3 chose the arrangement, and but for magnetic metals and some other magnets set the film's thinning and inner displacements and each slab's far face, which DFT holds as they are. r²SCAN+rVV10 in our DFT code (PAW, 480 eV, dipole correction) relaxed up to 6 Å on each side of the interface, and the same atoms of each slab alone, for up to three pairs of endings. The values are those of the pair with the highest work of separation less the cost of its two cuts, which is the potential's less what the bare slabs gain in DFT. Band edges are those of the unstrained bulk crystals in HSE06, plus any spin–orbit shift from r²SCAN in VASP, lined up by the atoms' potentials in each slab's middle, and followed to the interface along any field there.", "check_against_measurements": {"summary": "The valence offsets were compared with published measurements on 103 pairs, whatever face was measured, and the conduction offsets on 40, many of them derived from measured gaps. They were 0.91 and 0.93 eV off (root mean square). Half of the valence offsets were within 0.38 eV, but 19 missed by over 1 eV, and the worst by 3.9 eV. Sorted afterwards, those with a face that is said to be made neutral by a partly filled plane, or with a warning of a field, did no better than predicting no change, and those with a gap of over 6 eV were about 1.2 eV off. The work and the dipole are unchecked. About a fifth of the library was added after this comparison: most of its magnets, ordered alloys and semimetals, every crystal of over 24 atoms, and those with Pr, Nd or a noble gas.", "properties": {"valence offset": {"bar": "missed, with a mean error in a change of 0.92 eV, against a bar of 0.35 and 1.76 for predicting no change", "least_change_taken_as_resolved": "0.95 eV"}, "conduction offset": {"bar": "missed, with a mean error in a change of 0.70 eV, against a bar of 0.35 and 1.42 for predicting no change", "least_change_taken_as_resolved": "0.95 eV"}}}, "known_limit": "Our DFT code often warns that a k-mesh, which is shifted off Γ, lacks the crystal's symmetry. For 107 bulk crystals with that warning, the HSE06 gaps were within 0.1 eV of VASP's. Its effect on the slabs is untested.", "warnings": ["Nothing tests how far the two crystals would react in time, or whether this interface could be grown. Other faces, endings or oxygen contents can give very different values."], "substrate": {"formula": "CuInS2", "space_group": "I-42d", "lattice_lengths_A": [5.497, 5.497, 11.102], "face": "(110)", "cells_in_the_ending": 1, "outer_planes_before_relaxing": "CuInS₂, CuInS₂ at 2.1 Å", "on_the_relaxed_bare_face": "each element's outermost atom lies at a depth of 0.0 Å for S, 0.7 Å for In and 0.8 Å for Cu", "hse06_gap_eV": 1.19, "r2scan_rvv10_gap_without_spin_orbit_coupling_eV": 0.36, "spin_orbit_coupling_included": true, "bare_ionisation_energy_eV": 5.83, "bare_electron_affinity_eV": 4.64}, "film": {"formula": "CdTe", "space_group": "F-43m", "lattice_lengths_A": [6.527, 6.527, 6.527], "face": "(110)", "cells_in_the_ending": 1, "outer_planes_before_relaxing": "CdTe, CdTe at 2.3 Å", "on_the_relaxed_bare_face": "each element's outermost atom lies at a depth of 0.0 Å for Te and 0.8 Å for Cd", "note": "The lattice lengths are the unstrained crystal's, and the bare levels the strained film's.", "hse06_gap_eV": 1.29, "r2scan_rvv10_gap_without_spin_orbit_coupling_eV": 1.17, "spin_orbit_coupling_included": true, "bare_ionisation_energy_eV": 5.4, "bare_electron_affinity_eV": 4.11}, "fit": "3 cells of CdTe(110) on 2 of CuInS₂(110), with [1-1-2] along [1-10], in 86.3 Å² and 156 atoms; the film is strained by −1.8% and −2.8% in the plane and +2.5% along its normal", "values": {"valence_offset_eV": -0.09, "conduction_offset_eV": 0.01, "work_of_separation_J_per_m2": 0.4, "shortest_distance_across_A": 2.59, "interface_dipole_eV": -0.52, "alignment": "between types I and II, as the two conduction edges are nearly level"}, "standard_errors": {}, "definitions": {"valence_offset_eV": "The film's valence edge less the substrate's.", "conduction_offset_eV": "The film's conduction edge less the substrate's.", "work_of_separation_J_per_m2": "The energy to part the interface into two relaxed slabs, with the film still strained.", "shortest_distance_across_A": "The shortest distance between an atom of the substrate and one of the film.", "interface_dipole_eV": "How far joining raises the film's levels against the substrate's, from where a common vacuum level puts them."}, "search": ["the learned potential PET-MAD, with D3's dispersion, relaxed 32 placings, and has a work of separation of 0.43 J/m² for this one", "CuInS₂ ends, before relaxing and in one cell of its face, in CuInS₂, CuInS₂ at 2.1 Å", "CdTe ends, before relaxing and in one cell of its face, in CdTe, CdTe at 2.3 Å"], "other_endings": [], "bonding": "shortest distance across 2.59 Å (Cd–S, the film's atom first); contacts within 1.17 times their covalent radii and 0.7 Å of both atoms' shortest: Cd–S 2.3 per nm² at 2.59–2.68 Å, Cd–Cu 1.2 per nm² at 2.86 Å, Te–In 2.3 per nm² at 2.88 Å", "structure": {"cell_A": [[4.459, 6.368, 0.0], [-9.094, 6.368, 0.0], [0.0, 0.0, 60.48]], "symbols": "S Cu In S S Cu In S S Cu In S S Cu In S S Cu In S S Cu In S S Cu In S S Cu In S S Cu In S S Cu In S S Cu In S S Cu In S S Cu In S S Cu In S S Cu In S S Cu In S S Cu In S S Cu In S S Cu In S S Cu In S S Cu In S S Cu In S S Cu In S S Cu In S Cd Te Cd Te Cd Te Cd Te Cd Te Cd Te Cd Te Cd Te Cd Te Cd Te Cd Te Cd Te Cd Te Cd Te Cd Te Cd Te Cd Te Cd Te Cd Te Cd Te Cd Te Cd Te Cd Te Cd Te Cd Te Cd Te Cd Te Cd Te Cd Te Cd Te", "substrate_atoms": 96, "positions_from_the_learned_potential_A": [[-3.39, 7.21, 7.54], [-0.85, 2.98, 8.22], [1.35, 6.0, 8.15], [1.05, 3.77, 7.42], [-4.75, 10.28, 9.49], [2.06, 3.31, 9.4], [-2.25, 6.4, 9.57], [-6.77, 7.34, 9.71], [1.14, 4.06, 11.39], [-5.69, 6.37, 11.5], [-1.18, 3.18, 11.5], [-3.5, 7.07, 11.63], [-6.91, 7.07, 13.34], [0.0, 0.0, 13.45], [2.23, 3.18, 13.45], [-4.55, 10.44, 13.57], [-3.39, 7.26, 15.28], [-1.16, 3.18, 15.4], [-5.71, 6.37, 15.4], [1.03, 3.89, 15.51], [-4.68, 10.26, 17.23], [-6.86, 9.55, 17.34], [0.0, 0.0, 17.34], [-6.78, 7.26, 17.45], [1.16, 4.07, 19.17], [-5.71, 6.37, 19.28], [-1.16, 3.18, 19.28], [-3.52, 7.07, 19.4], [-6.91, 7.07, 21.11], [0.0, 0.0, 21.23], [-6.86, 9.55, 21.23], [-4.55, 10.44, 21.34], [-3.39, 7.26, 23.06], [-1.16, 3.18, 23.17], [-5.71, 6.37, 23.17], [1.03, 3.89, 23.28], [-4.65, 10.22, 24.95], [-6.83, 9.51, 25.09], [-4.64, 12.68, 25.1], [-6.78, 7.22, 25.26], [1.18, 4.11, 26.87], [-5.87, 6.35, 27.21], [-1.08, 3.17, 26.76], [-3.58, 7.08, 27.16], [-6.83, 7.13, 29.15], [-8.75, 6.39, 28.37], [2.12, 3.22, 29.01], [-4.74, 10.6, 28.78], [-1.08, 0.84, 7.54], [-3.17, 9.35, 8.22], [-5.43, 6.0, 8.15], [-1.27, 10.14, 7.42], [-2.43, 3.92, 9.49], [-4.72, 3.31, 9.4], [-9.03, 6.4, 9.57], [0.01, 7.34, 9.71], [-5.64, 4.06, 11.39], [1.09, 6.37, 11.5], [-3.5, 9.55, 11.5], [3.27, 7.07, 11.63], [-0.13, 7.07, 13.34], [-2.32, 6.37, 13.45], [-4.55, 3.18, 13.45], [-2.23, 4.07, 13.57], [-1.07, 0.89, 15.28], [-3.48, 9.55, 15.4], [1.07, 6.37, 15.4], [-1.29, 10.26, 15.51], [-2.36, 3.89, 17.23], [-0.09, 9.55, 17.34], [-2.32, 6.37, 17.34], [-0.0, 7.26, 17.45], [-5.62, 4.07, 19.17], [1.07, 6.37, 19.28], [-3.48, 9.55, 19.28], [3.26, 7.07, 19.4], [-0.13, 7.07, 21.11], [-2.32, 6.37, 21.23], [-0.09, 9.55, 21.23], [-2.23, 4.07, 21.34], [-1.07, 0.89, 23.06], [-3.48, 9.55, 23.17], [1.07, 6.37, 23.17], [-1.29, 10.26, 23.28], [-2.47, 3.93, 24.87], [-0.18, 9.56, 25.2], [-2.34, 6.38, 25.12], [-0.03, 7.26, 25.25], [-5.59, 4.07, 27.11], [0.84, 6.38, 27.23], [-3.45, 9.54, 27.04], [3.15, 7.12, 27.06], [-0.02, 7.2, 29.22], [-1.85, 6.3, 28.36], [-4.3, 3.29, 29.15], [-1.97, 4.08, 28.81], [0.9, 2.31, 52.23], [-5.94, 7.33, 53.06], [3.11, 6.05, 50.56], [0.85, 4.38, 50.41], [0.88, 2.79, 48.11], [-5.95, 7.5, 48.11], [-5.92, 5.97, 45.74], [0.85, 4.31, 45.74], [0.88, 2.79, 43.38], [-5.95, 7.5, 43.38], [3.11, 5.97, 41.02], [0.85, 4.31, 41.02], [0.88, 2.79, 38.65], [-5.95, 7.5, 38.65], [3.11, 5.97, 36.29], [0.85, 4.31, 36.29], [0.92, 2.72, 33.97], [-5.88, 7.55, 33.96], [3.37, 5.41, 32.25], [0.99, 4.16, 31.45], [0.84, 8.68, 52.23], [-1.36, 0.96, 53.06], [-1.41, 6.05, 50.56], [-3.66, 4.38, 50.41], [-3.64, 2.79, 48.11], [-1.37, 1.13, 48.11], [3.11, 5.97, 45.74], [-3.66, 4.31, 45.74], [-3.64, 2.79, 43.38], [-1.37, 1.13, 43.38], [-1.41, 5.97, 41.02], [-3.66, 4.31, 41.02], [-3.64, 2.79, 38.65], [-1.37, 1.13, 38.65], [-1.41, 5.97, 36.29], [-3.66, 4.31, 36.29], [-3.77, 2.86, 33.86], [-1.43, 1.21, 33.93], [-1.3, 5.88, 31.19], [-3.9, 4.64, 31.63], [-3.68, 8.68, 52.23], [-1.42, 7.33, 53.06], [-5.93, 6.05, 50.56], [-3.72, 10.74, 50.41], [-3.69, 9.15, 48.11], [-1.43, 7.5, 48.11], [-1.41, 5.97, 45.74], [-3.72, 10.68, 45.74], [-3.69, 9.15, 43.38], [-1.43, 7.5, 43.38], [-5.92, 5.97, 41.02], [-3.72, 10.68, 41.02], [-3.69, 9.15, 38.65], [-1.43, 7.5, 38.65], [-5.92, 5.97, 36.29], [-3.72, 10.68, 36.29], [-3.45, 9.0, 34.11], [-1.3, 7.26, 33.76], [-6.32, 6.21, 31.53], [-3.48, 10.35, 31.74]], "relaxed_positions_A": [[-3.39, 7.21, 7.54], [-0.85, 2.98, 8.22], [1.35, 6.0, 8.15], [1.05, 3.77, 7.42], [-4.75, 10.28, 9.49], [2.06, 3.31, 9.4], [-2.25, 6.4, 9.57], [-6.77, 7.34, 9.71], [1.14, 4.06, 11.39], [-5.69, 6.37, 11.5], [-1.18, 3.18, 11.5], [-3.5, 7.07, 11.63], [-6.91, 7.07, 13.34], [0.0, 0.0, 13.45], [2.23, 3.18, 13.45], [-4.55, 10.44, 13.57], [-3.39, 7.26, 15.28], [-1.16, 3.18, 15.4], [-5.71, 6.37, 15.4], [1.03, 3.89, 15.51], [-4.68, 10.26, 17.23], [-6.86, 9.55, 17.34], [0.0, 0.0, 17.34], [-6.78, 7.26, 17.45], [1.16, 4.07, 19.17], [-5.71, 6.37, 19.28], [-1.16, 3.18, 19.28], [-3.52, 7.07, 19.4], [-6.91, 7.07, 21.11], [0.0, 0.0, 21.23], [-6.86, 9.55, 21.23], [-4.55, 10.44, 21.34], [-3.39, 7.26, 23.06], [-1.16, 3.18, 23.17], [-5.71, 6.37, 23.17], [1.03, 3.89, 23.28], [-4.65, 10.21, 24.96], [-6.83, 9.52, 25.09], [-4.64, 12.67, 25.09], [-6.78, 7.22, 25.27], [1.17, 4.11, 26.88], [-5.82, 6.36, 27.21], [-1.09, 3.16, 26.76], [-3.56, 7.07, 27.19], [-6.83, 7.11, 29.15], [-8.77, 6.4, 28.39], [2.12, 3.2, 29.0], [-4.75, 10.6, 28.81], [-1.08, 0.84, 7.54], [-3.17, 9.35, 8.22], [-5.43, 6.0, 8.15], [-1.27, 10.14, 7.42], [-2.43, 3.92, 9.49], [-4.72, 3.31, 9.4], [-9.03, 6.4, 9.57], [0.01, 7.34, 9.71], [-5.64, 4.06, 11.39], [1.09, 6.37, 11.5], [-3.5, 9.55, 11.5], [3.27, 7.07, 11.63], [-0.13, 7.07, 13.34], [-2.32, 6.37, 13.45], [-4.55, 3.18, 13.45], [-2.23, 4.07, 13.57], [-1.07, 0.89, 15.28], [-3.48, 9.55, 15.4], [1.07, 6.37, 15.4], [-1.29, 10.26, 15.51], [-2.36, 3.89, 17.23], [-0.09, 9.55, 17.34], [-2.32, 6.37, 17.34], [-0.0, 7.26, 17.45], [-5.62, 4.07, 19.17], [1.07, 6.37, 19.28], [-3.48, 9.55, 19.28], [3.26, 7.07, 19.4], [-0.13, 7.07, 21.11], [-2.32, 6.37, 21.23], [-0.09, 9.55, 21.23], [-2.23, 4.07, 21.34], [-1.07, 0.89, 23.06], [-3.48, 9.55, 23.17], [1.07, 6.37, 23.17], [-1.29, 10.26, 23.28], [-2.47, 3.92, 24.88], [-0.18, 9.56, 25.2], [-2.34, 6.38, 25.11], [-0.03, 7.26, 25.26], [-5.59, 4.07, 27.12], [0.87, 6.38, 27.23], [-3.45, 9.54, 27.05], [3.14, 7.1, 27.07], [0.0, 7.18, 29.23], [-1.84, 6.29, 28.38], [-4.3, 3.28, 29.15], [-1.97, 4.06, 28.83], [0.91, 2.31, 52.23], [-5.93, 7.32, 53.06], [3.12, 6.05, 50.57], [0.86, 4.37, 50.41], [0.89, 2.78, 48.11], [-5.94, 7.49, 48.11], [-5.91, 5.97, 45.75], [0.86, 4.31, 45.75], [0.89, 2.78, 43.38], [-5.94, 7.49, 43.38], [3.12, 5.97, 41.02], [0.86, 4.31, 41.02], [0.89, 2.78, 38.66], [-5.94, 7.49, 38.65], [3.12, 5.97, 36.29], [0.86, 4.31, 36.29], [0.93, 2.74, 33.96], [-5.88, 7.55, 33.98], [3.36, 5.4, 32.23], [0.98, 4.15, 31.46], [0.85, 8.67, 52.23], [-1.35, 0.95, 53.06], [-1.4, 6.05, 50.57], [-3.65, 4.37, 50.41], [-3.63, 2.78, 48.11], [-1.36, 1.13, 48.11], [3.12, 5.97, 45.75], [-3.65, 4.31, 45.75], [-3.63, 2.78, 43.38], [-1.36, 1.13, 43.38], [-1.4, 5.97, 41.02], [-3.65, 4.31, 41.02], [-3.63, 2.78, 38.66], [-1.36, 1.13, 38.65], [-1.4, 5.97, 36.29], [-3.65, 4.31, 36.29], [-3.77, 2.85, 33.85], [-1.41, 1.21, 33.94], [-1.31, 5.87, 31.16], [-3.9, 4.65, 31.65], [-3.67, 8.67, 52.23], [-1.41, 7.32, 53.06], [-5.92, 6.05, 50.57], [-3.71, 10.74, 50.41], [-3.68, 9.15, 48.11], [-1.42, 7.49, 48.11], [-1.4, 5.97, 45.75], [-3.71, 10.68, 45.75], [-3.68, 9.15, 43.38], [-1.42, 7.49, 43.38], [-5.91, 5.97, 41.02], [-3.71, 10.68, 41.02], [-3.68, 9.15, 38.66], [-1.42, 7.49, 38.65], [-5.91, 5.97, 36.29], [-3.71, 10.68, 36.29], [-3.44, 8.99, 34.11], [-1.28, 7.24, 33.78], [-6.32, 6.23, 31.53], [-3.47, 10.35, 31.76]], "largest_force_eV_per_A": 0.034}, "run_times": ["structure search with the learned potential PET-MAD and D3 (156 atoms): 175 s on 16 vCPUs (Intel Xeon).", "r²SCAN+rVV10 potentials and edges of a bulk crystal in our DFT code, 2 runs (2 to 8 atoms): 4 to 5 s each on 16 vCPUs (AMD EPYC).", "HSE06 band edges of a bulk crystal in our DFT code, 2 runs (2 to 8 atoms): 9 s each on 16 vCPUs (AMD EPYC).", "r²SCAN+rVV10 relaxation of a slab in our DFT code, 3 runs (60 to 156 atoms): 42 to 1,350 s each on 16 vCPUs (Intel Xeon).", "r²SCAN+rVV10 single point of a slab in our DFT code, 3 runs (60 to 156 atoms): 51 to 265 s each on 16 vCPUs (AMD EPYC)."]}